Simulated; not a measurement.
{"formula": "Cs2NaLuAt6", "space_group": "Fm-3m", "property": "Bader charges", "method": {"name": "r²SCAN+rVV10, with Bader's analysis of the density", "program": "our DFT code", "known_error": "In our tests on over 100 crystals, our DFT code's and VASP's mean charges of an element differed by 0.01 e in the median, and by about 0.3 e at most, in perchlorates, where our DFT code's match a calculation with all the electrons."}, "notes": ["A Bader charge is not an oxidation state: in a salt it's usually smaller, and in an alloy it also counts how the atoms share the space.", "Our own script averages the atoms' charges, and gives any maximum of the density on a bond between two like atoms of a non-metal or metalloid to those atoms.", "The values leave out spin–orbit coupling.", "The remaining notes are on the crystal's structure and ground state.", "Nearly all the compounds of At from which the hull is built are copies of like elements' compounds, so a missing competing phase is likelier than usual.", "Spin–orbit coupling, left out unless a result names it, is strong in At. In our r²SCAN tests it raised four astatides' formation energies by 0.2 eV per At atom, lowered KAtF₄'s by as much, and narrowed the astatides' gaps by up to 0.9 eV.", "The gap in r²SCAN+rVV10 is typically 20 to 30% too narrow, by our tests.", "With spin–orbit coupling a gap in r²SCAN+rVV10 is usually too narrow, so it needn't be nearer the real one than the gap without."], "structure": {"cell": {"a": 12.348}, "sites": [["Cs", "8c", 0.25, 0.25, 0.25], ["Na", "4a", 0, 0, 0], ["Lu", "4b", 0.5, 0.5, 0.5], ["At", "24e", 0.2543, 0, 0]], "relaxed_in": "r²SCAN+rVV10", "starting_structure": "a guess, made by putting other elements into another crystal's structure, with its cell estimated from like compounds, by learned potentials and a fit to DFT's volumes"}, "values": {"mean_charges_e": {"Cs": 0.85, "Na": 0.85, "Lu": 1.85, "At": -0.73}, "mean_basin_volumes_Å3": {"Cs": 45.1, "Na": 9.6, "Lu": 15.8, "At": 59.0}}, "ground_state": {"method": "r²SCAN+rVV10", "program": "our DFT code", "energy_above_hull_meV_per_atom": 25, "magnetic_order": "none"}, "run_times": {"this_property": ["Our DFT code, r²SCAN+rVV10 single point with Bader charges (10 atoms, 5×5×5 k-mesh): 62 s on 4 vCPUs (Intel Xeon)."]}}